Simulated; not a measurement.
{"formula": "Y2Pt6Ge", "space_group": "P-3m1", "property": "Bader charges", "method": {"name": "r²SCAN, with Bader's analysis of the density", "program": "our DFT code", "known_error": "In our tests on over 100 crystals, our DFT code's and VASP's mean charges of an element differed by 0.01 e in the median, and by about 0.3 e at most, in perchlorates, where our DFT code's match a calculation with all the electrons."}, "notes": ["A Bader charge is not an oxidation state: in a salt it's usually smaller, and in an alloy it also counts how the atoms share the space.", "Our own script averages the atoms' charges, and gives any maximum of the density on a bond between two like atoms of a non-metal or metalloid to those atoms.", "Electrons between the atoms, as in an electride, count as an atom's unless the density has a maximum there.", "The values leave out spin–orbit coupling."], "structure": {"cell": {"a": 5.613, "c": 5.905}, "sites": [["Y", "2d", "1/3", "2/3", 0.1526], ["Pt", "6i", 0.1727, 0.8273, 0.6927], ["Ge", "1a", 0, 0, 0]], "relaxed_in": "r²SCAN", "starting_structure": "a guess, made by putting other elements into another crystal's structure, and relaxing or resizing it with learned potentials"}, "values": {"mean_charges_e": {"Y": 1.88, "Pt": -0.74, "Ge": 0.69}, "mean_basin_volumes_Å3": {"Y": 13.8, "Pt": 20.3, "Ge": 12.0}}, "ground_state": {"method": "r²SCAN", "program": "our DFT code", "energy_above_hull_meV_per_atom": 0, "magnetic_order": "none"}, "run_times": {"this_property": ["Our DFT code, r²SCAN single point with Bader charges (9 atoms, 675 k-points): 27 s on 4 vCPUs (AMD EPYC)."]}}